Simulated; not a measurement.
{"formula": "Ca2Ag6P5", "space_group": "I4/mmm", "property": "orbital make-up of the electronic states", "method": {"name": "r²SCAN, with Löwdin's projections of the states", "program": "our DFT code", "known_error": "In our tests on 61 crystals, our DFT code and VASP agreed within 0.05 eV on a centre and 1 point on a share nine times in ten, but another choice of orbitals often changes a share by 10 to 60% of itself, and typically moves a centre by 0.1 eV, or by 0.3 for an early metal's d and 0.7 for a metal's p."}, "notes": ["Our DFT code projects the states on free atoms' orbitals, made orthogonal by Löwdin's method, and our own script averages over energy, so counts and shares are approximate.", "A shell's centre is the mean energy of the middle 80% of its filled states, over all its element's atoms, and its marks are the means around their 10% and 90% points. Its count includes its share of the bonds, so a formally empty shell has one too.", "Energies are from the Fermi level, and states are counted down to −12 eV, or −17 for P 3p. A shell may have gaps between its marks, so its centre is a mean and needn't be a level. Weight in a distant band can pull a mark far out, and the centre too.", "Densities of states are of both spins, and are converged to about 5%, except beside narrow peaks and in dips. Those at the Fermi level are averaged over about 0.1 eV, so beside a steep edge they take in its tail.", "The rest of the states lies in shells that aren't named, such as most elements' outer s, or in no orbital, as between the atoms. Most metals' empty p shells aren't projected on, so their neighbours' counts and shares take in part of that weight.", "The empty d shell of Ca is projected on for the shares, and not for the counts.", "The d shell of Ca is wide enough to take in part of the neighbours' states, so its weight at the Fermi level can be too high."], "values": {"filled_shells": {"Ag 4d": {"electrons_per_atom": 9.8, "centre_eV": -5.26, "lower_mark_eV": -6.5, "upper_mark_eV": -3.6}, "P 3p": {"electrons_per_atom": 4.2, "centre_eV": -4.07, "lower_mark_eV": -7.2, "upper_mark_eV": -1.0}}, "states_at_the_fermi_level_per_eV_per_atom": 0.17, "mean_states_per_eV_per_atom_in_ranges_from_the_fermi_level": {"−1.5 to 0 eV": 0.28, "−0.3 to 0 eV": 0.2, "0 to 0.3 eV": 0.15, "0 to 1.5 eV": 0.28}, "shares_at_the_fermi_level_percent": {"P 3p": 64, "Ag 4d": 15, "Ca 3d": 6, "the rest": 15}, "states_at_the_fermi_level_per_eV_per_atom_of_its_element": {"Ca 3d": 0.065, "Ag 4d": 0.058, "P 3p": 0.29}}, "structure": {"cell": {"a": 4.227, "c": 27.632}, "sites": [["Ca", "4e", 0, 0, 0.1499], ["Ag", "4d", 0, 0.5, 0.25], ["Ag", "8g", 0, 0.5, 0.056], ["P", "2a", 0, 0, 0], ["P", "4e", 0, 0, 0.3061], ["P", "4e", 0, 0, 0.3858]], "relaxed_in": "r²SCAN", "starting_structure": "a guess, made by putting other elements into another crystal's structure, and relaxing or resizing it with learned potentials"}, "ground_state": {"method": "r²SCAN", "program": "our DFT code", "energy_above_hull_meV_per_atom": 117, "magnetic_order": "none"}, "notes_on_the_results": {"notes": ["Within 1.5 eV of the Fermi level the density of states, per eV and atom and averaged over about 0.1 eV, is highest (0.51) at +0.85 eV. It stays above half of that from +0.68 to +1.43 eV. Within 1.5 eV of the Fermi level it is lowest (0.10) at +0.35 eV."]}, "run_times": {"this_property": ["Our DFT code, r²SCAN single point with density of states, 2 runs (13 atoms, 9×9×9 k-mesh, 16×16×16 k-mesh for the density of states): 31 to 37 s each on 16 vCPUs (AMD EPYC).", "Of these, the runs added for the analysis of the shells (methods run: r²SCAN) used 9.9 vCPU-minutes.", "Of these, the runs added for the analysis of the Fermi level (methods run: r²SCAN) used 8.3 vCPU-minutes.", "A calculation may also rest on runs that weren't added for it."]}}